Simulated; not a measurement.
{"film": "amorphous In–Zn oxide (In:Zn = 5:1)", "defect": "an added O₂ molecule", "series": "O₂ molecules in amorphous In–Zn oxide (In:Zn = 5:1), from site to site", "method": "Plane-wave PAW DFT in our DFT code, at the one k-point (¼, ¼, ¼) and at the film's own fixed lattice. r²SCAN found the structures, with the middle of a smooth cutoff at 330 eV in the searches and then at 540 eV. HSE06, DD-PBE0 and HISS are single points at those structures, at 510 eV. DD-PBE0 has 1/ε∞ = 0.244 of exact exchange, by the film's calculated ε∞, and HISS is a double range-separated hybrid. An even number of electrons was relaxed without spin, and then tested for a lower magnetic state in r²SCAN, but not in the hybrids. \"HSE06, relaxed\" is no single point, but has each structure converged again in HSE06. At each charge DFT relaxed starting structures about the site. Where a first round of those gave a form of the wanted sort, with an even number of electrons, a learned potential proposed more. The lowest form of that sort was taken, which needn't be the lowest in the cell. Where hops were searched, it then settled, step by step, into any lower minimum that it reaches with its charge kept, either over less than 0.2 eV or, if that minimum is no hop away, by a way no higher than its lowest hop. The film wasn't annealed about it. The two added O stay bonded: as a molecule at 0, a superoxide at −1 and a peroxide at −2. Unlike other even forms, the molecule was relaxed with spin, as a triplet, and has to keep at least 1.4 of its spin of 2 on its own atoms. Two separate added O may lie lower, and so may the charge −4, as two oxide ions. The first starts lay within about 3.5 Å of the chosen O, and were followed wherever they relaxed to. No dispersion correction was added, which would lower a molecule's energy in the film. Its turning and rattling are treated as harmonic vibrations, which is crude in a wide void. A hop moves the defect by over 1.5 Å, or changes which anions are bonded to each other. It keeps its charge all the way, and in r²SCAN has a barrier back of at least 0.15 eV. Ways on which the charge leaves for a band weren't aimed at, and don't count. A hop may only cross the void that it's in, and leaving that can take several times as much, so the lowest doesn't show how mobile it is. It starts beside its cell's widest void, so the barriers to leaving that are probably higher than those between narrower places. Only the triplet's moves to other voids were aimed at, and at most sites only to those in which the molecule has at least 1.6 of its spin. That shuts out narrow voids, and any where it shares its spin with the film's O. A way counts if it keeps 1.4 at every minimum, though it may have less at a saddle. Splitting, or bonding to the film's O as a singlet, may be easier. A hop's barrier is r²SCAN's highest saddle over the start, with no zero-point energy or correction for images. Where it has several, those within 0.1 eV of that one were tested too, and some lower ones, as where its prefactor is large. Its rate adds the waiting time over any of them that lengthens the wait by a quarter or more in some method. An untested one may still be the slowest. A rate is along that one way, and counts no time in any minimum but the start. A hop's end may fall further. A single hop may be undone, so these aren't the activation energies of diffusion. Climbing-image nudged elastic bands (NEBs) ran towards the likeliest neighbouring minima. A saddle was sought at each hump, and any that converged was relaxed down both sides, until saddles, or NEBs with no hump, joined the two ends, or a few rounds had run. The lowest hops found are given, with each sort of end in turn. Rates are from harmonic transition-state theory with quantum modes and no thermal expansion, times Skodje and Truhlar's tunnelling factor for a parabolic barrier. A prefactor is one saddle's rate divided by exp(−barrier/kT), so it includes the zero-point energy, which the barrier leaves out. Every method's rate has r²SCAN's prefactor, in which any other mode within 15 cm⁻¹ of zero counts as 15. The modes are the whole cell's, at the lower cutoff. Structures and charges are r²SCAN's. A way that was still unjoined after a few rounds of NEBs was dropped, unless those put it under every joined hop, in which case more were run. In, Ga and Zn count as bonded to O, F or N within 2.65, 2.35 and 2.5 Å, and to Cl within 0.35 more. Two anions are bonded within 2.1 Å, or 2.3 with Cl. A metal's count of O leaves out an added O₂. Its bond to O is broken or made if it passes that length by 0.15 Å on both sides.", "film's_making": "The film is modelled by 7 cubic, periodic and stoichiometric cells of 174 atoms, with no surface and no hydrogen of their own. A learned potential cooled each from a melt, at 30 K/ps from 1,900 to 700 K, at no pressure. Most compositions were cooled more slowly, but those like this one then tend to crystallise. 1 more of this film's cells was dropped for beginning to crystallise. r²SCAN relaxed the cells to zero pressure, though a cube keeps a shear stress of about 1 GPa, and aged them: it put a vacancy (neutral, and +2) or a proton at each O, or a hydride beside each metal atom, relaxed, undid that and relaxed again, and kept any form that was over 0.04 eV lower with no O–O or metal–metal bond. A wider search can still find lower ones. A sputtered or ALD film isn't made so, and its structure may differ.", "known_errors": "At 14 sites of seven such defects in two compositions, r²SCAN's search was repeated with about twice the starts and paths. Two, of F and Cl in an O's place, found lower starts and hadn't ended. Of the others' 14 lowest barriers, eight stayed within 0.05 eV, and six fell, by 3 to 23%, so a lower hop is often missed. Converged again in cells four times as large, in r²SCAN at the lower cutoff, 13 barriers moved by 0.06 eV (root mean square; 4% of their mean), and one of them by about 20%. Another, which moves 26 atoms, didn't converge there. At the same structures, 94 r²SCAN barriers, none of them O₂'s, differed in VASP by 0.05 eV (root mean square; 4% of their mean), and the oxide ion's by 9%. Against the RPA at the same structures, 131 barriers of F, Cl, N₂ and the oxide ion differed by 8% in r²SCAN, 4% in HSE06, 5% in DD-PBE0 and 14% in HISS (root mean squares, over their mean of 1.3 eV). These defects' prefactors weren't tested, and nor was the harmonic approximation.", "lab_check": "We know of no measured barrier or rate that is surely this defect's, so these values are unchecked.", "cell": {"atoms": "In60 Zn12 O102", "side_Å": 13.25, "film's_density_g/cm³": 6.63}, "site": "cell 4, site 98, an O that was chosen beside its cell's widest void", "charges": [{"charge": "0", "start": {"it_is": "a triplet O₂ molecule", "bonds": ["O–O at 1.216 Å"], "its_anions": [{"atom": "O", "its_metals_(and_how_many_O_each_has)": "In at 2.64 Å (5 O)", "Bader_charge_e": -0.08, "spin": 0.87}, {"atom": "O", "its_metals_(and_how_many_O_each_has)": "In at 2.47 Å (5 O)", "Bader_charge_e": -0.08, "spin": 0.88}]}, "other_charges'_lowest_forms,_with_electrons_at_the_conduction_edge": {"−1": {"away_Å": 0.2, "over_this_start,_with_that_move_but_no_barrier_eV": {"r²SCAN": -0.3, "HSE06": -0.57, "DD-PBE0": -0.85, "HISS": -1.11, "HSE06, relaxed": -0.66}}, "−2": {"away_Å": 1.0, "over_this_start,_with_that_move_but_no_barrier_eV": {"r²SCAN": -0.2, "HSE06": -0.47, "DD-PBE0": -1.03, "HISS": -1.35}}}, "search": "12 relaxations at neighbouring places, 6 NEBs and 5 saddles, some of which may be the same", "hops": [{"hop": "O₂ moves to another place", "its_move_Å": 4.47, "saddles_on_the_way": 2, "film's_change": {"furthest_move": "O by 5.16 Å", "move_over_0.5_Å": "3 O and 1 Zn", "bonds_broken": "1 Zn–O", "bonds_made": "1 In–O and 1 Zn–O"}, "saddle": {"its_unstable_mode_moves_most": "O", "bonds": ["O–O at 1.223 Å"], "its_anions": [{"atom": "O", "its_metals_(and_how_many_O_each_has)": "none", "Bader_charge_e": -0.06, "spin": 0.91}, {"atom": "O", "its_metals_(and_how_many_O_each_has)": "none", "Bader_charge_e": -0.13, "spin": 0.85}], "atoms_within_3.5_Å_of_the_moving_O_xyz": "O 0.00 0.00 0.00; O -0.12 -1.06 -0.60; O -0.55 1.12 -2.10; O -2.18 -1.19 0.51; Zn 2.17 -1.20 0.77; O 2.38 -0.60 -0.99; O 0.96 -1.33 2.23; In 1.62 0.93 -2.17; In -1.12 -2.02 2.08; O 1.61 1.91 1.98; In -2.14 -0.25 -2.45; O -1.88 2.18 1.63; In -3.16 0.62 1.16", "imaginary_wavenumber_cm⁻¹": 86}, "end": {"it_is": "a triplet O₂ molecule", "bonds": ["O–O at 1.216 Å"], "its_anions": [{"atom": "O", "its_metals_(and_how_many_O_each_has)": "In at 2.51 Å (6 O)", "Bader_charge_e": -0.15, "spin": 0.81}, {"atom": "O", "its_metals_(and_how_many_O_each_has)": "none", "Bader_charge_e": -0.06, "spin": 0.89}]}, "end_over_the_start_eV": {"r²SCAN": 0.35, "HSE06": 0.52, "DD-PBE0": 0.51, "HISS": 0.64, "HSE06, relaxed": 0.43}, "barrier_eV": {"r²SCAN": 1.26, "HSE06": 1.26, "DD-PBE0": 1.25, "HISS": 1.29, "HSE06, relaxed": 1.27}, "barrier's_range_across_methods": {"eV": 0.04, "percent_of_their_mean": 3}, "zero-point_change_eV": 0.01, "rates": {"100 °C": {"prefactor_THz": 1.3, "log10_of_the_rate_per_second": {"r²SCAN": -4.9, "HSE06": -4.9, "DD-PBE0": -4.8, "HISS": -5.3, "HSE06, relaxed": -5.0}, "range_in_decades": 0.6}, "250 °C": {"prefactor_THz": 1.3, "log10_of_the_rate_per_second": {"r²SCAN": 0.0, "HSE06": 0.0, "DD-PBE0": 0.1, "HISS": -0.3, "HSE06, relaxed": -0.1}, "range_in_decades": 0.4}, "400 °C": {"prefactor_THz": 1.4, "log10_of_the_rate_per_second": {"r²SCAN": 2.7, "HSE06": 2.7, "DD-PBE0": 2.8, "HISS": 2.5, "HSE06, relaxed": 2.6}, "range_in_decades": 0.3}}}], "notes": ["r²SCAN's search found a way at about 1.02 eV on which its charge or spin doesn't stay in place, and which isn't counted.", "In r²SCAN, HSE06, DD-PBE0, HISS and relaxed HSE06, another charge's lowest form lies under the top of every hop that was found, so it may sooner change its charge in a film that has free electrons. Doing so in place may take more."]}], "note_on_the_runs": "A run of rough relaxations has up to four, with the time of all and the steps of the longest.", "run_times": ["rough r²SCAN relaxations of a search, in our DFT code, 3 runs (176 atoms): 847 to 1,903 s each on 8 vCPUs (AMD EPYC 9755, Intel Xeon).", "rough r²SCAN bands, with their saddles and descents, in our DFT code, 6 runs (176 atoms): 680 to 11,909 s each on 8 vCPUs (AMD EPYC, Intel Xeon).", "r²SCAN saddle search and single point, in our DFT code (176 atoms): 709 s on 16 vCPUs (AMD EPYC 9755).", "single points in HSE06, DD-PBE0, HISS, with the search for lower states, in our DFT code, 2 runs (176 atoms): 184 to 232 s each on one H100.", "HSE06 saddle search and single point, in our DFT code (176 atoms): 138 s on one H100.", "r²SCAN relaxation and single point, in our DFT code (176 atoms): 590 s on 16 vCPUs (AMD EPYC 9755).", "HSE06 relaxation and single point, in our DFT code (176 atoms): 67 s on one H100.", "the whole cell's rough r²SCAN force constants, by finite differences, in our DFT code, 2 runs (176 atoms): 369 to 434 s each on one H100."]}